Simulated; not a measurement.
{"material": "amorphous As₂₇Ge₂₀Si₁₀Te₄₃", "family": "chalcogenide glasses", "design": {"Ge": 20, "As": 27, "Sb": 0, "Si": 10, "Ga": 0, "chalcogens": {"Te": 100}}, "nominal_atomic_percent": {"As": 27, "Ge": 20, "Si": 10, "Te": 43.0}, "method": "One small cell of this glass, which a learned potential quenched from the melt. r²SCAN-D3 in the DFT code relaxed the atoms without spin, in a cell whose volume the potential had set, and HSE06 was run on the result. A gap lies between a cell's highest filled and lowest empty levels at Γ. The gap without tail states leaves about four orbitals per hundred atoms out of each band. The formation energy is from the elements' crystals, with no correction. The quench is many orders of magnitude faster than any real melt's, and the glass has no hydrogen or pores, so a deposited film may be denser or lighter. This composition may crystallise or unmix when it is really melted. In tests r²SCAN-D3 lowered the potential's resting cells by 20 to 75 meV/atom, so the potential's structures are approximate.", "check_against_measurements": "None of these values has been checked against measurements.", "atoms_in_the_cell": {"As": 22, "Ge": 16, "Si": 8, "Te": 35}, "shows_crystalline_order": false, "formation_energy_ev_per_atom": 0.067, "r2scan_gap_ev": 0.394, "r2scan_gap_without_tail_states_ev": 1.105, "hse06_gap_ev": 0.632, "hse06_gap_without_tail_states_ev": 1.415, "relaxation": {"converged": true, "steps": 12, "energy_change_ev": -1.763, "largest_force_left_ev_per_angstrom": 0.03}, "structure_from_the_learned_potential": {"cubic_cell_side_angstrom": 13.651, "positions_angstrom": {"As": [[8.672, 10.056, 1.946], [4.08, 10.881, 1.826], [3.773, 4.076, 2.602], [2.377, 9.159, 4.881], [9.708, 3.649, 5.194], [10.542, 7.033, 1.399], [3.195, 8.705, 11.687], [3.304, 9.174, 7.192], [8.054, 12.17, 8.007], [6.209, 3.451, 6.229], [11.654, 3.226, 7.905], [12.73, 0.726, 10.886], [11.942, 13.049, 7.718], [9.539, 2.103, 8.764], [1.586, 10.239, 12.848], [1.699, 10.284, 1.657], [13.1, 8.886, 12.349], [0.384, 6.863, 8.93], [11.242, 11.465, 5.908], [3.326, 12.723, 5.538], [3.635, 7.119, 4.286], [13.364, 1.955, 12.979]], "Ge": [[5.929, 13.621, 11.149], [9.212, 9.903, 13.17], [3.649, 0.328, 1.549], [4.656, 12.733, 13.222], [10.458, 6.888, 7.689], [13.261, 9.105, 8.201], [1.475, 12.801, 1.951], [4.938, 1.29, 8.138], [10.397, 13.237, 1.31], [4.011, 7.286, 13.628], [1.129, 7.425, 11.222], [8.094, 12.601, 10.436], [11.265, 3.254, 13.166], [6.904, 12.816, 4.066], [10.262, 0.099, 11.126], [6.079, 5.957, 6.941]], "Si": [[7.529, 3.973, 4.279], [12.801, 2.898, 9.942], [3.983, 10.81, 4.235], [9.657, 0.165, 7.41], [8.376, 3.512, 7.223], [5.887, 4.744, 1.677], [9.773, 10.551, 7.562], [2.479, 6.975, 7.774]], "Te": [[6.305, 10.449, 5.108], [2.302, 1.727, 7.799], [1.465, 5.213, 12.502], [11.046, 10.927, 2.665], [0.946, 12.731, 4.525], [5.606, 8.807, 1.402], [10.948, 5.968, 5.176], [4.703, 0.811, 4.048], [9.74, 7.407, 12.598], [7.157, 6.265, 3.293], [4.35, 5.839, 9.034], [12.968, 0.762, 1.643], [11.136, 11.741, 12.778], [9.084, 0.534, 4.929], [2.414, 6.314, 1.985], [3.161, 2.646, 0.503], [4.673, 12.461, 9.162], [7.322, 10.319, 11.461], [8.653, 8.56, 6.584], [1.594, 10.745, 8.458], [5.786, 5.465, 12.931], [13.034, 7.842, 1.107], [12.6, 9.183, 5.685], [11.157, 9.917, 9.592], [1.63, 3.491, 9.944], [11.495, 4.79, 11.074], [12.726, 1.463, 6.3], [2.06, 5.588, 5.708], [5.554, 2.452, 10.458], [9.157, 1.738, 12.864], [7.2, 2.615, 2.154], [7.48, 12.408, 1.472], [8.226, 5.545, 8.727], [11.148, 4.463, 1.794], [2.159, 12.755, 12.199]]}}, "structure_relaxed_by_dft": {"cubic_cell_side_angstrom": 13.651, "positions_angstrom": {"As": [[8.142, 10.023, 1.906], [3.949, 10.872, 1.739], [3.971, 4.161, 2.62], [2.416, 9.042, 4.915], [9.854, 3.856, 5.224], [10.592, 7.089, 1.499], [3.019, 8.751, 11.621], [3.341, 9.075, 7.243], [8.206, 12.401, 7.958], [6.305, 3.581, 6.292], [11.786, 3.174, 7.794], [12.623, 0.584, 11.011], [12.176, 13.052, 7.617], [9.694, 2.16, 8.688], [1.368, 10.343, 12.55], [1.514, 10.503, 1.378], [12.961, 8.812, 12.38], [0.312, 6.793, 8.905], [11.31, 11.447, 5.887], [3.173, 12.57, 5.353], [3.764, 7.017, 4.436], [13.236, 1.94, 12.978]], "Ge": [[5.971, 0.129, 10.929], [8.974, 9.941, 13.189], [3.94, 0.422, 1.527], [4.749, 12.799, 13.077], [10.415, 7.086, 7.772], [13.294, 9.106, 8.321], [1.639, 12.998, 1.492], [4.645, 0.791, 7.805], [10.297, 12.944, 1.734], [3.56, 7.014, 13.415], [0.98, 7.39, 11.197], [8.154, 12.679, 10.393], [11.181, 3.276, 13.105], [7.063, 12.932, 4.22], [10.217, 13.632, 11.469], [6.128, 6.103, 7.096]], "Si": [[7.648, 4.186, 4.425], [12.854, 2.7, 9.869], [3.955, 10.691, 4.141], [9.916, 0.233, 7.397], [8.496, 3.625, 7.197], [6.032, 4.981, 1.765], [9.8, 10.682, 7.615], [2.506, 6.922, 7.944]], "Te": [[6.325, 10.495, 4.963], [1.926, 0.996, 7.955], [1.637, 5.216, 12.42], [10.542, 10.445, 2.891], [0.846, 12.549, 4.236], [5.278, 8.767, 1.079], [10.843, 6.244, 5.222], [4.692, 0.757, 4.154], [9.647, 7.445, 12.745], [7.327, 6.469, 3.356], [4.457, 6.061, 9.285], [13.023, 0.68, 1.601], [11.055, 11.648, 13.085], [9.51, 0.534, 4.886], [2.362, 6.213, 2.25], [3.401, 2.77, 0.502], [4.812, 12.138, 9.308], [7.406, 10.283, 11.152], [8.421, 8.727, 7.094], [1.732, 10.635, 8.59], [5.879, 5.708, 13.021], [13.126, 7.765, 1.044], [12.648, 9.197, 5.829], [11.293, 10.194, 9.66], [1.737, 3.049, 9.851], [11.649, 4.695, 10.963], [12.652, 1.407, 5.955], [2.208, 5.471, 5.904], [5.569, 2.396, 9.766], [9.082, 1.731, 12.998], [7.169, 2.767, 2.328], [7.351, 12.542, 1.544], [8.288, 5.595, 8.774], [10.939, 4.487, 1.73], [2.349, 13.318, 12.238]]}}, "run_times": ["a learned potential's quench at 0.5 K/ps in LAMMPS, 4 melts to a run, 4 runs (400 atoms): 5,333 to 8,812 s each on 4 vCPUs (AMD EPYC, Intel Xeon).", "a learned potential's quench of 6 small cells in LAMMPS (81 atoms): 368 s on 4 vCPUs (AMD EPYC).", "r²SCAN-D3 relaxation, 6 runs (80 to 82 atoms): 186 to 405 s each on 16 vCPUs (AMD EPYC, Intel Xeon).", "r²SCAN-D3 single point, 6 runs (80 to 82 atoms): 10 to 37 s each on 16 vCPUs (AMD EPYC, Intel Xeon).", "HSE06 single point, 6 runs (80 to 82 atoms): 25 to 44 s each on 16 vCPUs (AMD EPYC)."]}